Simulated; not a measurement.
{"formula": "Rh8Pt3", "space_group": "C2/m", "property": "plasma frequency and Fermi velocity", "method": {"name": "r²SCAN", "program": "The DFT code and BoltzTraP2 26.3.1", "known_error": "In our tests on 28 metals, its plasma frequencies missed the measured ones by 13% in the median and were mostly too high, most of all in the magnets Fe and FeSn, at 1.7 and 2.6 times the measured."}, "caution": "Some of these results are doubtful; see the notes after them.", "values": {"plasma_frequency_eV": null, "rms_fermi_velocity_1e5_m_per_s": null, "resistivity_times_mean_free_path_1e-16_ohm_m2": null}, "structure": {"cell": {"a": 8.588, "b": 3.835, "c": 9.79, "beta": 105.25}, "sites": [["Rh", "4i", 0.1813, 0, 0.2724], ["Rh", "4i", 0.2721, 0, 0.9083], ["Rh", "4i", 0.3616, 0, 0.5452], ["Rh", "4i", 0.454, 0, 0.1805], ["Pt", "2a", 0, 0, 0], ["Pt", "4i", 0.0909, 0, 0.6379]], "relaxed_in": "r²SCAN", "starting_structure": "a guess, made by putting other elements into another crystal's structure, and relaxing or resizing it with learned potentials"}, "ground_state": {"method": "r²SCAN", "program": "dft", "energy_above_hull_meV_per_atom": 0, "magnetic_order": "none"}, "notes_on_the_results": {"notes": ["The sums over the Fermi surface are at 300 K, without spin–orbit coupling. The plasma frequency is Drude's, unscreened. All electrons are taken to have one mean free path λ, which isn't calculated. Correlations that make electrons heavier are left out. The figures below failed a check, so they are only a guide, and aren't given as values.", "The plasma frequency is 7.48 eV at 4° from the normal to the ab plane, 7.14 along b and 6.93 at 4° from a, with a root mean square of 7.19. The root-mean-square velocity is 4.49 × 10⁵ m/s. On their own k-mesh, these sums have 1.39 states per eV and atom at the Fermi level.", "The resistivity times λ is 4.39 × 10⁻¹⁶ Ω m² at 7° from the normal to the ab plane, 4.62 along b and 4.91 at 7° from a, with a harmonic mean of 4.63.", "These figures aren't settled: between the two densest k-meshes that were used, the lowest, the middle and the highest plasma frequency differ by 0.43, 0.53 and 0.47 eV, and their root mean square by 7%.", "These figures fail our check of the slopes at some points, where the interpolated ones are about 9% too shallow."]}, "run_times": {"this_property": ["r²SCAN single point with band energies, 22 runs (11 atoms, 300 k-points): from 13 s (bands at 148 k-points) to 37 s (bands at 795 k-points) on 16 vCPUs (AMD EPYC), summing to 9.5 min.", "BoltzTraP2, band interpolation and Boltzmann transport, 4 runs (11 atoms): from 6 s (14 bands, 148 irreducible k-points) to 1.9 min (17 bands, 2,993 irreducible k-points) on 4 vCPUs (AMD EPYC), summing to 2.5 min.", "BoltzTraP2, band interpolation and Boltzmann transport (11 atoms, 17 bands, 7,948 irreducible k-points): 2.8 min on 32 vCPUs (AMD EPYC).", "Together these used 4.2 vCPU-hours."]}}